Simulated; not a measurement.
{"formula": "Ca5Rh2Bi", "space_group": "I4/mcm", "property": "Bader charges", "method": {"name": "r²SCAN, with Bader's analysis of the density", "program": "our DFT code", "known_error": "In our tests on over 100 crystals, our DFT code's and VASP's mean charges of an element differed by 0.01 e in the median, and by about 0.3 e at most, in perchlorates, where our DFT code's match a calculation with all the electrons."}, "notes": ["A Bader charge is not an oxidation state: in a salt it's usually smaller, and in an alloy it also counts how the atoms share the space.", "Our own script averages the atoms' charges, and gives any maximum of the density on a bond between two like atoms of a non-metal or metalloid to those atoms.", "Electrons between the atoms, as in an electride, count as an atom's unless the density has a maximum there.", "The values leave out spin–orbit coupling."], "caution": "The crystal's structure or ground state is in some doubt; see the notes after the results.", "values": {"mean_charges_e": {"Ca": 1.27, "Rh": -2.08, "Bi": -2.18}, "mean_basin_volumes_Å3": {"Ca": 16.6, "Rh": 38.3, "Bi": 61.0}}, "structure": {"cell": {"a": 7.746, "c": 14.713}, "sites": [["Ca", "4c", 0, 0, 0], ["Ca", "16l", 0.1713, 0.6713, 0.1293], ["Rh", "8h", 0.3796, 0.8796, 0], ["Bi", "4a", 0, 0, 0.25]], "relaxed_in": "r²SCAN", "starting_structure": "a guess, made by putting other elements into another crystal's structure, and relaxing or resizing it with learned potentials"}, "ground_state": {"method": "r²SCAN", "program": "our DFT code", "energy_above_hull_meV_per_atom": 0, "magnetic_order": "ferromagnetic", "kind_of_order_is_decided_in_this_method": false}, "notes_on_the_results": {"notes": ["The remaining notes are on the crystal's structure and ground state.", "The magnetic order is undecided, since no order with opposed spins was tried. DFT often gives a metal weak moments that the real one lacks, so this one's may not be real."]}, "run_times": {"this_property": ["Our DFT code, r²SCAN single point with Bader charges (16 atoms, 200 k-points, spin-polarised): 64 s on 16 vCPUs (AMD EPYC)."]}}